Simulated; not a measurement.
{"film": "amorphous In–Ga–Zn oxide (In:Ga:Zn = 4:2:3)", "defect": "an oxygen vacancy", "series": "Oxygen vacancies in amorphous In–Ga–Zn oxide (In:Ga:Zn = 4:2:3), from site to site", "method": "Plane-wave PAW DFT in our DFT code, at the one k-point (¼, ¼, ¼) and at the film's own fixed lattice. r²SCAN found the structures, with the middle of a smooth cutoff at 330 eV in the searches and then at 540 eV. HSE06, DD-PBE0 and HISS are single points at those structures, at 510 eV. DD-PBE0 has 1/ε∞ = 0.267 of exact exchange, by the film's calculated ε∞, and HISS is a double range-separated hybrid. An even number of electrons was relaxed without spin, and then tested for a lower magnetic state in r²SCAN, but in the hybrids only at saddles with a narrow gap. \"HSE06, relaxed\" is no single point, but has each structure converged again in HSE06. At each charge DFT relaxed starting structures about the site, and for a full shell that stayed there a learned potential proposed more. The lowest form at the site was taken, which needn't be the lowest in the cell. Where hops were searched, it then settled, step by step, into any lower minimum that it reaches with its electrons kept, either over less than 0.2 eV or, if that minimum is no hop away, by a way no higher than its lowest hop. Values are for the settled form unless they say otherwise. A vacancy lies at that O site of the perfect film which is left over when all O are matched to those by the least movement, so it can move while trapped electrons stay on some of the same metals. An ionised one often settles at another site, and its main level then includes that move. Annealing, which wasn't done, would let an ionised one find lower sites and the glass close up further about it, and so raise its levels. A hop moves an O or H by over 1.5 Å to another site, or changes what an H is bonded to. It keeps any trapped electrons at every minimum and saddle on its way, and in r²SCAN has a barrier back of at least 0.15 eV. Its barrier is r²SCAN's highest saddle over the start, with no zero-point energy or correction for images. Where it has several, those within 0.1 eV of that one were tested too, and some lower ones, as where its prefactor is large. Its rate adds the waiting time over any of them that lengthens the wait by a quarter or more in some method. An untested one may still be the slowest. A rate is along that one way, and counts no time in any minimum but the start. A hop's end may fall further. A single hop may be undone, so these aren't the activation energies of diffusion. Climbing-image nudged elastic bands (NEBs) ran towards the likeliest neighbouring minima. A saddle was sought at each hump, and any that converged was relaxed down both sides, until saddles, or NEBs with no hump, joined the two ends, or a few rounds had run. The lowest hops found are given, with each sort of end in turn. Rates are from harmonic transition-state theory with quantum modes and no thermal expansion, times Skodje and Truhlar's tunnelling factor for a parabolic barrier. A prefactor is one saddle's rate divided by exp(−barrier/kT), so it includes the zero-point energy, which the barrier leaves out. Every method's rate has r²SCAN's prefactor, in which any other mode within 15 cm⁻¹ of zero counts as 15. The modes are the whole cell's, at the lower cutoff. Structures and charges are r²SCAN's. In, Ga and Zn count as bonded to O within 2.65, 2.35 and 2.5 Å, and to H within 2.45, 2.2 and 2.25. A bond to O is broken or made if it passes that by 0.15 Å on both sides. Coordinates are in Å from the O, the vacant site, the H or the middle of two H.", "film's_making": "The film is modelled by 6 cubic, periodic and stoichiometric cells of 168 atoms, with no surface and no hydrogen of their own. A learned potential cooled each from a melt, at 10 K/ps from 1,900 to 700 K, at no pressure. 2 more of this film's cells were dropped for beginning to crystallise. r²SCAN relaxed the cells to zero pressure, though a cube keeps a shear stress of about 1 GPa, and aged them: it put a vacancy (neutral, and +2) or a proton at each O, or a hydride beside each metal atom, relaxed, undid that and relaxed again, and kept any form that was over 0.04 eV lower with no O–O or metal–metal bond. A wider search can still find lower ones. A sputtered or ALD film isn't made so, and its structure may differ.", "known_errors": "At 34 sites r²SCAN's search was repeated with twice the effort and another seed. Of their 50 lowest barriers, 37 stayed within 0.05 eV. The rest moved by a median of 24%, and three several-fold, mostly as the defect began in another form. At the full cutoff and with opposite finite differences, 12 hops' r²SCAN prefactors moved by 0.08 of a decade (root mean square; 20%), but the harmonic approximation itself wasn't tested. Converged again in cells eight times as large, in r²SCAN at the lower cutoff, 61 barriers moved by 0.10 eV (root mean square; 12% of their mean), and most where the defect rearranges the film widely. Nine more had saddles whose filled level lay over r²SCAN's conduction edge or within 0.3 eV of it, and at least four of those ionised. Even with their electrons kept at the defect, the nine fell by 25% on average (17% in HSE06 at those structures), and two by over 75%. At the same structures, 31 r²SCAN barriers differed in VASP by 0.05 eV (root mean square; 6%). Against the RPA at the same structures, 36 barriers of defects with H were on average 12% lower in r²SCAN, and 7 to 8% in HSE06 and DD-PBE0, while HISS's scattered by 12%. For 24 of bare vacancies, the root mean square difference was 5% in HSE06 and DD-PBE0, 10% in r²SCAN and 14% in HISS. ", "lab_check": "We found no measured barrier or rate that is known to be this defect's, so these values are unchecked. Models of films' anneals and transistors' drift that were built on like calculations have missed their tests against measurements.", "cell": {"atoms": "In32 Ga16 Zn24 O96", "side_Å": 12.91, "film's_density_g/cm³": 6.04}, "site": "cell 5, site 72 (In3), an O that was chosen at random, apart from its cell's others", "charges": [{"charge": "+2", "start": {"vacant_O_site_in_the_perfect_film,_which_isn't_the_chosen_one": {"its_metals_(and_how_many_O_each_has)": "In at 2.09 Å (5 O), In at 2.21 Å (6 O), In at 2.27 Å (6 O), In at 2.28 Å (6 O)", "Bader_charge_e": -1.3, "electron's_potential_energy_over_the_mean_at_O_eV": 0.69}}, "search": "16 relaxations at neighbouring places, 29 NEBs and 30 saddles", "hops": [{"hop": "the vacancy moves", "saddles_on_the_way": 3, "at_the_highest": "a rearrangement on the way", "film's_change": {"furthest_move": "O by 1.78 Å", "move_over_0.5_Å": "3 O and 2 In", "bonds_broken": "7 In–O, 1 Ga–O and 1 Zn–O", "bonds_made": "6 In–O, 1 Ga–O and 1 Zn–O"}, "saddle": {"its_unstable_mode_moves_most": "O", "moving_O's_metals": "In at 2.03 Å (5 O), In at 2.04 Å (5 O), In at 2.42 Å (5 O)", "atoms_within_3.5_Å_of_the_moving_O_xyz": "O 0.00 0.00 0.00; In -1.71 1.07 -0.15; In 1.56 -1.29 -0.19; In 0.40 0.47 2.34; O -0.78 2.05 1.61; O 2.18 -0.30 1.62; O 1.04 -1.07 -2.36; In 0.46 0.95 -2.65; O -1.20 2.05 -1.97; O -3.00 0.00 -1.39; O -1.19 -0.69 3.05", "imaginary_wavenumber_cm⁻¹": 115}, "end": {"metals_about_the_emptied_site": "In3"}, "end_over_the_start_eV": {"r²SCAN": 0.7, "HSE06": 0.73, "DD-PBE0": 0.71, "HISS": 0.66, "HSE06, relaxed": 0.72}, "barrier_eV": {"r²SCAN": 0.99, "HSE06": 1.05, "DD-PBE0": 1.04, "HISS": 1.04, "HSE06, relaxed": 1.04}, "barrier's_range_across_methods": {"eV": 0.05, "percent_of_their_mean": 5}, "zero-point_change_eV": 0.01, "rates": {"100 °C": {"prefactor_THz": 1.2, "log10_of_the_rate_per_second": {"r²SCAN": -1.3, "HSE06": -2.0, "DD-PBE0": -1.9, "HISS": -1.9, "HSE06, relaxed": -2.0}, "range_in_decades": 0.7}, "250 °C": {"prefactor_THz": 1.3, "log10_of_the_rate_per_second": {"r²SCAN": 2.6, "HSE06": 2.0, "DD-PBE0": 2.1, "HISS": 2.1, "HSE06, relaxed": 2.1}, "range_in_decades": 0.5}, "400 °C": {"prefactor_THz": 1.4, "log10_of_the_rate_per_second": {"r²SCAN": 4.7, "HSE06": 4.3, "DD-PBE0": 4.4, "HISS": 4.4, "HSE06, relaxed": 4.3}, "range_in_decades": 0.4}}}, {"hop": "the vacancy moves", "saddles_on_the_way": 1, "film's_change": {"furthest_move": "O by 2.40 Å", "move_over_0.5_Å": "4 O, 2 In and 1 Zn", "bonds_broken": "3 In–O and 1 Zn–O", "bonds_made": "4 In–O and 3 Zn–O"}, "saddle": {"its_unstable_mode_moves_most": "O", "moving_O's_metals": "In at 2.06 Å (5 O), In at 2.09 Å (5 O), In at 2.30 Å (5 O)", "atoms_within_3.5_Å_of_the_moving_O_xyz": "O 0.00 0.00 0.00; In 0.28 -1.79 -0.97; In 1.91 0.81 -0.27; In -2.19 0.21 -0.68; O -2.01 1.25 1.12; O -1.80 -1.90 -0.62; In -1.06 0.20 2.66; O 1.15 2.58 0.51; O 2.33 -1.01 -1.47; O -0.18 -1.27 -3.04", "imaginary_wavenumber_cm⁻¹": 64}, "end": {"metals_about_the_emptied_site": "In3"}, "end_over_the_start_eV": {"r²SCAN": 0.79, "HSE06": 0.83, "DD-PBE0": 0.83, "HISS": 0.87, "HSE06, relaxed": 0.83}, "barrier_eV": {"r²SCAN": 1.31, "HSE06": 1.41, "DD-PBE0": 1.42, "HISS": 1.58, "HSE06, relaxed": 1.41}, "barrier's_range_across_methods": {"eV": 0.27, "percent_of_their_mean": 19}, "zero-point_change_eV": -0.04, "rates": {"100 °C": {"prefactor_THz": 140.0, "log10_of_the_rate_per_second": {"r²SCAN": -3.5, "HSE06": -4.9, "DD-PBE0": -5.1, "HISS": -7.2, "HSE06, relaxed": -4.9}, "range_in_decades": 3.7}, "250 °C": {"prefactor_THz": 120.0, "log10_of_the_rate_per_second": {"r²SCAN": 1.5, "HSE06": 0.5, "DD-PBE0": 0.4, "HISS": -1.1, "HSE06, relaxed": 0.5}, "range_in_decades": 2.6}, "400 °C": {"prefactor_THz": 120.0, "log10_of_the_rate_per_second": {"r²SCAN": 4.3, "HSE06": 3.5, "DD-PBE0": 3.4, "HISS": 2.3, "HSE06, relaxed": 3.5}, "range_in_decades": 2.0}}}, {"hop": "the vacancy moves", "saddles_on_the_way": 3, "film's_change": {"furthest_move": "O by 3.72 Å", "move_over_0.5_Å": "2 O and 2 In", "bonds_broken": "3 In–O and 2 Zn–O", "bonds_made": "5 In–O and 1 Zn–O"}, "saddle": {"its_unstable_mode_moves_most": "O", "moving_O's_metals": "In at 2.02 Å (5 O), In at 2.04 Å (5 O)", "atoms_within_3.5_Å_of_the_moving_O_xyz": "O 0.00 0.00 0.00; In 1.02 -0.55 1.66; In -1.28 -0.67 -1.44; O 0.55 1.39 2.25; O -0.88 0.95 -2.54; O 1.50 -2.41 0.38; Zn 2.53 -0.68 -1.20; Zn -1.28 2.07 1.74; O 1.26 -1.28 -2.51; O -0.99 -2.79 -1.06; O -3.12 0.22 -0.64; O -0.34 3.25 0.38; In -0.32 2.77 -1.75; In -0.57 -3.09 1.03; O -0.12 -1.95 2.74", "imaginary_wavenumber_cm⁻¹": 148}, "end": {"metals_about_the_emptied_site": "In2Zn"}, "end_over_the_start_eV": {"r²SCAN": 0.07, "HSE06": 0.2, "DD-PBE0": 0.21, "HISS": 0.35, "HSE06, relaxed": 0.2}, "barrier_eV": {"r²SCAN": 1.52, "HSE06": 1.6, "DD-PBE0": 1.61, "HISS": 1.71, "HSE06, relaxed": 1.6}, "barrier's_range_across_methods": {"eV": 0.19, "percent_of_their_mean": 12}, "zero-point_change_eV": -0.02, "rates": {"100 °C": {"prefactor_THz": 6.9, "log10_of_the_rate_per_second": {"r²SCAN": -7.7, "HSE06": -8.8, "DD-PBE0": -9.0, "HISS": -10.2, "HSE06, relaxed": -8.8}, "range_in_decades": 2.6}, "250 °C": {"prefactor_THz": 6.6, "log10_of_the_rate_per_second": {"r²SCAN": -1.8, "HSE06": -2.6, "DD-PBE0": -2.7, "HISS": -3.6, "HSE06, relaxed": -2.6}, "range_in_decades": 1.8}, "400 °C": {"prefactor_THz": 6.4, "log10_of_the_rate_per_second": {"r²SCAN": 1.4, "HSE06": 0.8, "DD-PBE0": 0.7, "HISS": 0.0, "HSE06, relaxed": 0.8}, "range_in_decades": 1.4}}}]}, {"charge": "0", "start": {"vacant_O_site_in_the_perfect_film": {"its_metals_(and_how_many_O_each_has)": "In at 2.07 Å (5 O), In at 2.10 Å (6 O), In at 2.17 Å (6 O)", "Bader_charge_e": -1.3, "electron's_potential_energy_over_the_mean_at_O_eV": 0.39}, "trapped_electrons": {"of_the_highest_filled_level": "In with 3 O has 23% (and gains 0.78 e), In with 5 O has 12% (and gains 0.34 e)", "closest_of_those_metals": "In–In at 2.81 Å, against 3.51 in the perfect film"}}, "search": "12 relaxations at neighbouring places, 16 NEBs and 20 saddles", "ionising": "It can give electrons to the conduction band. In r²SCAN the lowest such way found has its top 0.36 eV over the start. That is only an upper bound, and has no rate, since the band lies well over its true edge at this k-point. That way is lower than any hop that was found at this charge, so in r²SCAN it would probably ionise first.", "hops": [{"hop": "the vacancy moves", "saddles_on_the_way": 1, "film's_change": {"furthest_move": "O by 2.51 Å", "move_over_0.5_Å": "1 O and 1 In", "bonds_broken": "4 In–O and 1 Ga–O", "bonds_made": "4 In–O"}, "saddle": {"its_unstable_mode_moves_most": "O", "moving_O's_metals": "In at 2.09 Å (4 O), In at 2.25 Å (6 O), In at 2.27 Å (5 O)", "atoms_within_3.5_Å_of_the_moving_O_xyz": "O 0.00 0.00 0.00; In -0.07 -2.09 -0.14; In -0.22 1.40 -1.75; In 1.87 1.00 0.81; In -1.17 0.35 2.44; O 0.82 2.62 -0.12; O 1.73 0.94 -2.28; O 1.80 -2.34 0.71; O -1.92 2.03 1.46; Ga -0.84 3.16 0.46; In 0.95 -1.82 2.60; O 2.11 -0.07 2.67; O -1.10 -2.73 -1.79", "imaginary_wavenumber_cm⁻¹": 73}, "end": {"trapped_electrons": {"of_the_highest_filled_level": "In with 4 O has 23% (and gains 0.71 e), In with 5 O has 10% (and gains 0.30 e)", "closest_of_those_metals": "In–In at 2.87 Å, against 3.22 in the perfect film"}, "metals_about_the_emptied_site": "In4"}, "end_over_the_start_eV": {"r²SCAN": 0.66, "HSE06": 0.72, "DD-PBE0": 0.73, "HISS": 0.8, "HSE06, relaxed": 0.7}, "barrier_eV": {"r²SCAN": 1.12, "HSE06": 1.28, "DD-PBE0": 1.36, "HISS": 1.64, "HSE06, relaxed": 1.33}, "barrier's_range_across_methods": {"eV": 0.52, "percent_of_their_mean": 39}, "zero-point_change_eV": -0.05, "rates": {"100 °C": {"prefactor_THz": 28.0, "log10_of_the_rate_per_second": {"DD-PBE0": -5.0}}, "250 °C": {"prefactor_THz": 24.0, "log10_of_the_rate_per_second": {"DD-PBE0": 0.2}}, "400 °C": {"prefactor_THz": 23.0, "log10_of_the_rate_per_second": {"DD-PBE0": 3.1}}}, "notes": ["At the saddle, in r²SCAN, HSE06, HISS and relaxed HSE06, the highest filled level lies over the conduction edge or within 0.3 eV of it, so in a larger cell the band may take its electrons.", "At the saddle, the program warns of gap_may_close in relaxed HSE06."]}]}], "note_on_the_runs": "A run of rough relaxations has up to four, with the time of all and the steps of the longest.", "run_times": ["rough r²SCAN relaxations of a search, in our DFT code, 9 runs (167 atoms): 152 to 593 s each on 8 vCPUs (AMD EPYC).", "rough r²SCAN bands, with their saddles and descents, in our DFT code, 45 runs (167 atoms): 122 to 1,483 s each on 8 vCPUs (AMD EPYC, Intel Xeon).", "r²SCAN saddle search and single point, in our DFT code, 5 runs (167 atoms): 213 to 350 s each on 8 vCPUs (AMD EPYC).", "single points in HSE06, DD-PBE0, HISS, with the search for lower states, in our DFT code (167 atoms): 43 s on one H100.", "HSE06 saddle search and single point, in our DFT code (167 atoms): 36 s on one H100.", "r²SCAN relaxation and single point, in our DFT code, 4 runs (167 atoms): 173 to 214 s each on 8 vCPUs (AMD EPYC).", "single points in HSE06, DD-PBE0, HISS, with the search for lower states, in our DFT code, 7 runs (167 atoms): 37 to 129 s each on one H200.", "HSE06 relaxation and single point, in our DFT code, 4 runs (167 atoms): 20 to 31 s each on one H200.", "the whole cell's rough r²SCAN force constants, by finite differences, in our DFT code, 5 runs (167 atoms): 154 to 183 s each on one H200.", "the whole cell's rough r²SCAN force constants, by finite differences, in our DFT code (167 atoms): 195 s on one H100.", "HSE06 saddle search and single point, in our DFT code, 3 runs (167 atoms): 26 to 41 s each on one H200."]}